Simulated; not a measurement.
{"formula": "Y2NiSi3", "space_group": "P6/mmm", "property": "plasma frequency and Fermi velocity", "method": {"name": "r²SCAN", "program": "The DFT code and BoltzTraP2 26.3.1", "known_error": "In our tests on 28 metals, its plasma frequencies missed the measured ones by 13% in the median and were mostly too high, most of all in the magnets Fe and FeSn, at 1.7 and 2.6 times the measured."}, "notes": ["BoltzTraP2 interpolated the bands from 228 irreducible k-points. The sums over the Fermi surface are at 300 K, without spin–orbit coupling. The plasma frequency is Drude's, unscreened. All electrons are taken to have one mean free path λ, which isn't calculated. Correlations that make electrons heavier are left out."], "structure": {"cell": {"a": 7.912, "c": 4.083}, "sites": [["Y", "1a", 0, 0, 0], ["Y", "3f", 0.5, 0, 0], ["Ni", "2d", "1/3", "2/3", 0.5], ["Si", "6m", 0.1716, 0.3432, 0.5]], "relaxed_in": "r²SCAN", "starting_structure": "a guess, made by putting other elements into another crystal's structure, and relaxing or resizing it with learned potentials"}, "values": {"plasma_frequency_eV": 3.36, "rms_fermi_velocity_1e5_m_per_s": 4.63, "resistivity_times_mean_free_path_1e-16_ohm_m2": 21.2, "lowest_plasma_frequency_eV": 3.09, "highest_plasma_frequency_eV": 3.49, "resistivity_times_mean_free_path_along_best_axis_1e-16_ohm_m2": 20.3, "resistivity_times_mean_free_path_along_worst_axis_1e-16_ohm_m2": 23.4}, "ground_state": {"method": "r²SCAN", "program": "dft", "energy_above_hull_meV_per_atom": 0, "magnetic_order": "none"}, "notes_on_the_results": {"notes": ["The plasma frequency is 3.49 eV in the ab plane and 3.09 along c, with a root mean square of 3.36. On their own k-mesh, these sums have 0.37 states per eV and atom at the Fermi level.", "The resistivity times λ is 20.3 × 10⁻¹⁶ Ω m² in the ab plane and 23.4 along c, with a harmonic mean of 21.2."]}, "run_times": {"this_property": ["r²SCAN single point with band energies (12 atoms, 250 k-points, bands at 49 k-points): 19 s on 4 vCPUs (AMD EPYC).", "r²SCAN single point with band energies, 4 runs (12 atoms, 250 k-points): from 7 s (bands at 108 k-points) to 12 s (bands at 320 k-points) on 16 vCPUs (AMD EPYC), summing to 41 s.", "BoltzTraP2, band interpolation and Boltzmann transport, 3 runs (12 atoms, 5 bands): from 4 s (108 irreducible k-points) to 5 s (49 irreducible k-points) on 4 vCPUs (AMD EPYC), summing to 13 s.", "Together these used 13 vCPU-minutes."]}}